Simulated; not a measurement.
{"formula": "SrPd3Sn", "space_group": "Imma", "property": "orbital make-up of the electronic states", "method": {"name": "r²SCAN, with Löwdin's projections of the states", "program": "our DFT code", "known_error": "In our tests on 61 crystals, our DFT code and VASP agreed within 0.05 eV on a centre and 1 point on a share nine times in ten, but another choice of orbitals often changes a share by 10 to 60% of itself, and typically moves a centre by 0.1 eV, or by 0.3 for an early metal's d and 0.7 for a metal's p."}, "notes": ["Our DFT code projects the states on free atoms' orbitals, made orthogonal by Löwdin's method, and our own script averages over energy, so counts and shares are approximate.", "A shell's centre is the mean energy of the middle 80% of its filled states, over all its element's atoms, and its marks are the means around their 10% and 90% points. Its count includes its share of the bonds, so a formally empty shell has one too.", "Energies are from the Fermi level, and states are counted down to −12 eV, or −17 for Sn 5s and Sn 5p. A shell may have gaps between its marks, so its centre is a mean and needn't be a level. Weight in a distant band can pull a mark far out, and the centre too.", "Densities of states are of both spins, and are converged to about 5%, except beside narrow peaks and in dips. Those at the Fermi level are averaged over about 0.1 eV, so beside a steep edge they take in its tail.", "The rest of the states lies in shells that aren't named, such as most elements' outer s, or in no orbital, as between the atoms. Most metals' empty p shells aren't projected on, so their neighbours' counts and shares take in part of that weight.", "The empty d shell of Sr is projected on for the shares, and not for the counts.", "The d shell of Sr is wide enough to take in part of the neighbours' states, so its weight at the Fermi level can be too high.", "These states are calculated without spin–orbit coupling, which would split Sn 5p."], "structure": {"cell": {"a": 5.605, "b": 9.154, "c": 8.874}, "sites": [["Sr", "4e", 0, 0.25, 0.4613], ["Pd", "4e", 0, 0.25, 0.8474], ["Pd", "8g", 0.25, 0.5125, 0.25], ["Sn", "4a", 0, 0, 0]], "relaxed_in": "r²SCAN", "starting_structure": "a guess, made by putting other elements into a known structure and scaling its cell"}, "values": {"filled_shells": {"Pd 4d": {"electrons_per_atom": 9.5, "centre_eV": -2.78, "lower_mark_eV": -4.3, "upper_mark_eV": -1.4}, "Sn 5s": {"electrons_per_atom": 1.4, "centre_eV": -7.94, "lower_mark_eV": -8.9, "upper_mark_eV": -2.8}, "Sn 5p": {"electrons_per_atom": 2.9, "centre_eV": -2.94, "lower_mark_eV": -5.1, "upper_mark_eV": -0.5}}, "states_at_the_fermi_level_per_eV_per_atom": 0.44, "mean_states_per_eV_per_atom_in_ranges_from_the_fermi_level": {"−1.5 to 0 eV": 0.59, "−0.3 to 0 eV": 0.41, "0 to 0.3 eV": 0.43, "0 to 1.5 eV": 0.39}, "shares_at_the_fermi_level_percent": {"Pd 4d": 36, "Sn 5p": 34, "Sr 4d": 10, "Sn 5s": 2, "the rest": 19}, "states_at_the_fermi_level_per_eV_per_atom_of_its_element": {"Sr 4d": 0.21, "Pd 4d": 0.26, "Sn 5s": 0.037, "Sn 5p": 0.73}}, "ground_state": {"method": "r²SCAN", "program": "our DFT code", "energy_above_hull_meV_per_atom": 72, "magnetic_order": "none"}, "notes_on_the_results": {"notes": ["Within 1.5 eV of the Fermi level the density of states, per eV and atom and averaged over about 0.1 eV, is highest (1.14) at the lower end of that range. Within 1.5 eV of the Fermi level it is lowest (0.24) at −0.40 eV."]}, "run_times": {"this_property": ["Our DFT code, r²SCAN single point with density of states, 2 runs (10 atoms, 8×8×8 k-mesh, 14×14×14 k-mesh for the density of states): 49 to 50 s each on 16 vCPUs (AMD EPYC).", "Of these, the runs added for the analysis of the shells (methods run: r²SCAN) used 13 vCPU-minutes.", "Of these, the runs added for the analysis of the Fermi level (methods run: r²SCAN) used 13 vCPU-minutes.", "A calculation may also rest on runs that weren't added for it."]}}